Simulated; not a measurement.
{"material": "F-43m SiC(110) on R-3 MnTiO₃(10-14)", "family": "junctions of semiconductors and insulators", "design": {"substrate": "MnTiO3", "film": "SiC", "fit": 1}, "method": "One abrupt interface between two stoichiometric slabs in vacuum, at 0 K, with the film strained to the substrate. Indices are on the axes of each space group's standard setting. Each crystal was relaxed beforehand in r²SCAN+rVV10 in VASP. The learned potential PET-MAD ranked its faces and endings, and with D3 chose the arrangement, and but for magnetic metals and some other magnets set the film's thinning and inner displacements and each slab's far face, which DFT holds as they are. r²SCAN+rVV10 in our DFT code (PAW, 480 eV, dipole correction) relaxed up to 6 Å on each side of the interface, and the same atoms of each slab alone, for up to three pairs of endings. The values are those of the pair with the highest work of separation less the cost of its two cuts, which is the potential's less what the bare slabs gain in DFT. Band edges are those of the unstrained bulk crystals in HSE06, plus any spin–orbit shift from r²SCAN in VASP, lined up by the atoms' potentials in each slab's middle, and followed to the interface along any field there.", "check_against_measurements": {"summary": "The valence offsets were compared with published measurements on 103 pairs, whatever face was measured, and the conduction offsets on 40, many of them derived from measured gaps. They were 0.91 and 0.93 eV off (root mean square). Half of the valence offsets were within 0.38 eV, but 19 missed by over 1 eV, and the worst by 3.9 eV. Sorted afterwards, those with a face that is said to be made neutral by a partly filled plane, or with a warning of a field, did no better than predicting no change, and those with a gap of over 6 eV were about 1.2 eV off. The work and the dipole are unchecked. About a fifth of the library was added after this comparison: most of its magnets, ordered alloys and semimetals, every crystal of over 24 atoms, and those with Pr, Nd or a noble gas.", "properties": {"valence offset": {"bar": "missed, with a mean error in a change of 0.92 eV, against a bar of 0.35 and 1.76 for predicting no change", "least_change_taken_as_resolved": "0.95 eV"}, "conduction offset": {"bar": "missed, with a mean error in a change of 0.70 eV, against a bar of 0.35 and 1.42 for predicting no change", "least_change_taken_as_resolved": "0.95 eV"}}}, "known_limit": "Our DFT code often warns that a k-mesh, which is shifted off Γ, lacks the crystal's symmetry. For 107 bulk crystals with that warning, the HSE06 gaps were within 0.1 eV of VASP's. Its effect on the slabs is untested.", "warnings": ["HSE06 can miss a magnet's gap by over 1 eV. It makes those of iron(III)'s and chromium(III)'s oxides too wide, and those of manganese(II)'s compounds too narrow.", "Nothing tests how far the two crystals would react in time, or whether this interface could be grown. Other faces, endings or oxygen contents can give very different values."], "caution": "Some of these results are doubtful; see the notes after them.", "substrate": {"formula": "MnTiO3", "space_group": "R-3", "lattice_lengths_A": [5.113, 5.113, 14.144], "face": "(10-14)", "cells_in_the_ending": 1, "outer_planes_before_relaxing": "O, O₂ at 0.7 Å, MnTi at 1.0 Å, MnTi at 1.5 Å (the cut goes through a plane of O₂, and leaves it partly filled, with O)", "on_the_relaxed_bare_face": "each element's outermost atom lies at a depth of 0.0 Å for O, 0.9 Å for Ti and 1.0 Å for Mn", "space_group_note": "The group is that without the spins. The cell was relaxed in a magnetic order of lower symmetry.", "hse06_gap_eV": 3.36, "r2scan_rvv10_gap_without_spin_orbit_coupling_eV": 1.86, "spin_orbit_coupling_included": false, "bare_ionisation_energy_eV": 6.51, "bare_electron_affinity_eV": 3.15}, "film": {"formula": "SiC", "space_group": "F-43m", "lattice_lengths_A": [4.35, 4.35, 4.35], "face": "(110)", "cells_in_the_ending": 1, "outer_planes_before_relaxing": "SiC, SiC at 1.5 Å", "on_the_relaxed_bare_face": "each element's outermost atom lies at a depth of 0.0 Å for C and 0.3 Å for Si", "note": "The lattice lengths are the unstrained crystal's, and the bare levels the strained film's.", "hse06_gap_eV": 2.22, "r2scan_rvv10_gap_without_spin_orbit_coupling_eV": 1.68, "spin_orbit_coupling_included": false, "bare_ionisation_energy_eV": 6.61, "bare_electron_affinity_eV": 4.39}, "fit": "3 cells of SiC(110) on 1 of MnTiO₃(10-14), with [1-1-2] along [1-210], in 38.6 Å² and 142 atoms; the film is strained by +0.3% and −4.0% in the plane and +1.0% along its normal", "values": {"valence_offset_eV": 0.98, "conduction_offset_eV": -0.16, "work_of_separation_J_per_m2": 2.97, "shortest_distance_across_A": 1.67, "interface_dipole_eV": 1.08, "alignment": "straddling (type I), with the lower conduction edge in SiC and the higher valence edge in SiC"}, "standard_errors": {}, "definitions": {"valence_offset_eV": "The film's valence edge less the substrate's.", "conduction_offset_eV": "The film's conduction edge less the substrate's.", "work_of_separation_J_per_m2": "The energy to part the interface into two relaxed slabs, with the film still strained.", "shortest_distance_across_A": "The shortest distance between an atom of the substrate and one of the film.", "interface_dipole_eV": "How far joining raises the film's levels against the substrate's, from where a common vacuum level puts them."}, "search": ["the learned potential PET-MAD, with D3's dispersion, relaxed 32 placings, and has a work of separation of 3.17 J/m² for this one", "MnTiO₃ ends, before relaxing and in one cell of its face, in O, O₂ at 0.7 Å, MnTi at 1.0 Å, MnTi at 1.5 Å (the cut goes through a plane of O₂, and leaves it partly filled, with O)", "SiC ends, before relaxing and in one cell of its face, in SiC, SiC at 1.5 Å", "the potential has no spin, and was given Mg in place of Mn"], "other_endings": [], "bonding": "shortest distance across 1.67 Å (Si–O, the film's atom first); contacts within 1.17 times their covalent radii and 0.7 Å of both atoms' shortest: Si–O 7.8 per nm² at 1.67–1.75 Å, C–Ti 5.2 per nm² at 2.06–2.67 Å, C–Mn 2.6 per nm² at 2.19 Å", "magnetism": ["bulk MnTiO₃ is antiferromagnetic, with 4.4 µB on Mn, which came lowest from 8 collinear starts in VASP's r²SCAN before it was relaxed, though another nearly ties with it; longer and non-collinear orders weren't tried, and the real crystal's may differ", "in our DFT code's spheres, which differ from VASP's, its magnetic atoms nearest the interface have 3.8 to 4.0 µB on Mn, against 4.0 µB on Mn at the bare face; inside the slab they have 4.0 µB on Mn", "MnTiO₃'s cells are counted as magnetic ones, and its slab's moments needn't cancel", "with spins started as in the bulk, the joined cell has 0.0 µB, and its parts 0.0"], "moments_of_the_structures_atoms_bohr_magnetons": [0.01, -0.01, 0.01, -0.01, 3.87, -3.9, -0.0, -0.0, 0.02, -0.0, 0.02, 0.0, -0.02, 0.02, 3.94, -3.93, -0.02, -0.0, -0.0, -0.01, 0.0, -0.0, 0.0, 0.02, 4.02, -3.98, -0.02, -0.0, 0.0, -0.0, 0.0, -0.0, 0.0, 0.01, 4.04, -4.04, -0.01, -0.0, 0.0, -0.0, 0.0, -0.0, 0.0, 0.01, 3.99, -4.03, -0.01, -0.0, 0.0, 0.0, 0.01, -0.0, -0.0, -0.0, 4.03, -4.02, -0.02, -0.01, -0.0, -0.01, -0.0, -0.02, 0.01, 0.02, 3.98, -3.81, -0.01, -0.02, 0.0, 0.01, 0.0, 0.0, 0.0, 0.0, 0.0, 0.0, 0.0, 0.0, 0.0, 0.0, 0.0, 0.0, 0.0, -0.0, 0.0, 0.0, 0.0, 0.0, 0.0, 0.0, 0.0, 0.0, 0.0, -0.0, -0.0, -0.0, -0.0, -0.0, -0.0, 0.0, -0.0, -0.0, -0.0, 0.0, -0.0, -0.0, -0.0, 0.0, -0.0, -0.0, -0.0, -0.0, -0.0, -0.0, -0.0, 0.0, -0.0, -0.03, 0.0, 0.0, 0.0, 0.0, 0.0, 0.0, 0.0, -0.0, 0.0, 0.0, 0.0, 0.0, -0.0, 0.0, 0.0, 0.0, 0.0, 0.0, -0.0, 0.0, -0.0, 0.0, 0.0, 0.0], "structure": {"cell_A": [[5.113, 0.0, 0.0], [0.0, 7.555, 0.0], [0.0, 0.0, 50.4]], "symbols": "O O O Ti Mn Mn Ti O O O O O O Ti Mn Mn Ti O O O O O O Ti Mn Mn Ti O O O O O O Ti Mn Mn Ti O O O O O O Ti Mn Mn Ti O O O O O O Ti Mn Mn Ti O O O O O O Ti Mn Mn Ti O O O Si C Si C Si C Si C Si C Si C Si C Si C Si C Si C Si C Si C Si C Si C Si C Si C Si C Si C Si C Si C Si C Si C Si C Si C Si C Si C Si C Si C Si C Si C Si C Si C Si C Si C Si C Si C", "substrate_atoms": 70, "positions_from_the_learned_potential_A": [[1.53, 0.28, 6.89], [0.66, 5.16, 7.58], [4.29, 1.34, 7.54], [0.18, 6.93, 7.86], [0.11, 3.09, 8.01], [2.47, 4.79, 8.43], [2.66, 0.87, 8.16], [3.45, 6.57, 8.47], [1.96, 2.7, 8.53], [1.03, 7.47, 9.37], [4.1, 3.84, 9.49], [3.28, 1.13, 10.23], [1.7, 4.78, 10.3], [2.58, 2.81, 10.53], [2.58, 6.68, 10.54], [0.01, 0.62, 10.97], [0.01, 4.41, 10.97], [0.87, 2.48, 11.24], [4.42, 6.12, 11.27], [3.57, 3.41, 12.01], [1.56, 7.3, 12.19], [0.68, 4.62, 12.88], [4.24, 0.66, 12.92], [5.11, 6.35, 13.2], [5.11, 2.52, 13.26], [2.56, 4.11, 13.63], [2.56, 0.29, 13.69], [3.43, 5.97, 13.96], [1.88, 2.02, 14.0], [1.0, 6.89, 14.7], [4.11, 3.2, 14.95], [3.24, 0.52, 15.65], [1.68, 4.12, 15.69], [2.56, 2.25, 15.96], [2.56, 5.98, 16.02], [5.11, 0.02, 16.39], [5.11, 3.75, 16.45], [0.88, 1.88, 16.73], [4.43, 5.48, 16.77], [3.56, 2.8, 17.46], [1.56, 6.66, 17.71], [0.68, 3.98, 18.41], [4.24, 0.03, 18.45], [5.11, 5.71, 18.72], [5.11, 1.89, 18.78], [2.56, 3.48, 19.16], [2.56, 7.21, 19.22], [3.43, 5.34, 19.49], [1.88, 1.38, 19.53], [1.0, 6.27, 20.26], [4.11, 2.58, 20.37], [3.26, 7.44, 21.14], [1.7, 3.54, 21.13], [2.54, 1.58, 21.4], [2.56, 5.42, 21.47], [5.09, 6.92, 21.91], [5.1, 3.23, 21.81], [0.91, 1.19, 22.22], [4.42, 4.9, 22.28], [3.6, 2.22, 22.85], [1.6, 5.97, 23.21], [0.72, 3.33, 23.67], [4.03, 7.17, 23.76], [0.22, 5.05, 24.22], [5.03, 1.4, 24.1], [2.54, 3.07, 24.22], [2.46, 7.09, 24.64], [3.71, 4.39, 25.0], [1.95, 1.35, 25.05], [0.64, 6.54, 25.39], [3.76, 2.23, 43.26], [2.22, 1.44, 43.51], [1.38, 2.09, 41.99], [4.78, 1.44, 41.95], [3.93, 2.1, 40.37], [2.21, 1.46, 40.4], [1.38, 2.09, 38.85], [4.77, 1.45, 38.84], [3.94, 2.09, 37.29], [2.21, 1.45, 37.29], [1.38, 2.09, 35.74], [4.77, 1.45, 35.74], [3.94, 2.09, 34.19], [2.21, 1.45, 34.19], [1.38, 2.09, 32.64], [4.77, 1.45, 32.64], [3.93, 2.09, 31.08], [2.21, 1.45, 31.09], [1.37, 2.1, 29.54], [4.76, 1.46, 29.52], [3.92, 2.09, 27.93], [2.2, 1.46, 28.0], [1.29, 2.09, 26.51], [4.74, 1.45, 26.4], [0.35, 4.75, 43.26], [3.93, 3.96, 43.51], [3.08, 4.61, 41.99], [1.37, 3.96, 41.95], [0.53, 4.62, 40.37], [3.91, 3.98, 40.4], [3.09, 4.61, 38.85], [1.36, 3.97, 38.84], [0.53, 4.61, 37.29], [3.92, 3.97, 37.29], [3.09, 4.61, 35.74], [1.36, 3.97, 35.74], [0.53, 4.61, 34.19], [3.92, 3.97, 34.19], [3.09, 4.61, 32.64], [1.36, 3.97, 32.64], [0.53, 4.61, 31.08], [3.92, 3.97, 31.08], [3.09, 4.61, 29.53], [1.36, 3.97, 29.52], [0.54, 4.59, 27.93], [3.92, 3.97, 27.97], [3.02, 4.69, 26.5], [1.37, 3.95, 26.35], [2.05, 7.27, 43.26], [0.52, 6.48, 43.51], [4.79, 7.13, 41.99], [3.08, 6.48, 41.95], [2.23, 7.13, 40.37], [0.5, 6.5, 40.4], [4.79, 7.13, 38.85], [3.07, 6.49, 38.84], [2.23, 7.13, 37.29], [0.51, 6.49, 37.29], [4.79, 7.13, 35.74], [3.06, 6.49, 35.74], [2.23, 7.13, 34.19], [0.51, 6.49, 34.19], [4.79, 7.13, 32.64], [3.06, 6.49, 32.64], [2.23, 7.13, 31.09], [0.51, 6.49, 31.11], [4.79, 7.13, 29.57], [3.07, 6.49, 29.56], [2.23, 7.15, 28.02], [0.53, 6.47, 28.06], [4.79, 7.19, 26.59], [3.1, 6.52, 26.5]], "relaxed_positions_A": [[1.53, 0.28, 6.89], [0.66, 5.16, 7.58], [4.29, 1.34, 7.54], [0.18, 6.93, 7.86], [0.11, 3.09, 8.01], [2.47, 4.79, 8.43], [2.66, 0.87, 8.16], [3.45, 6.57, 8.47], [1.96, 2.7, 8.53], [1.03, 7.47, 9.37], [4.1, 3.84, 9.49], [3.28, 1.13, 10.23], [1.7, 4.78, 10.3], [2.58, 2.81, 10.53], [2.58, 6.68, 10.54], [0.01, 0.62, 10.97], [0.01, 4.41, 10.97], [0.87, 2.48, 11.24], [4.42, 6.12, 11.27], [3.57, 3.41, 12.01], [1.56, 7.3, 12.19], [0.68, 4.62, 12.88], [4.24, 0.66, 12.92], [5.11, 6.35, 13.2], [5.11, 2.52, 13.26], [2.56, 4.11, 13.63], [2.56, 0.29, 13.69], [3.43, 5.97, 13.96], [1.88, 2.02, 14.0], [1.0, 6.89, 14.7], [4.11, 3.2, 14.95], [3.24, 0.52, 15.65], [1.68, 4.12, 15.69], [2.56, 2.25, 15.96], [2.56, 5.98, 16.02], [5.11, 0.02, 16.39], [5.11, 3.75, 16.45], [0.88, 1.88, 16.73], [4.43, 5.48, 16.77], [3.56, 2.8, 17.46], [1.56, 6.66, 17.71], [0.68, 3.98, 18.41], [4.24, 0.03, 18.45], [5.11, 5.71, 18.72], [5.11, 1.89, 18.78], [2.56, 3.48, 19.16], [2.56, 7.21, 19.22], [3.43, 5.34, 19.49], [1.88, 1.38, 19.53], [0.98, 6.26, 20.23], [4.11, 2.58, 20.42], [3.23, 7.44, 21.13], [1.69, 3.51, 21.18], [2.52, 1.6, 21.42], [2.57, 5.38, 21.57], [5.07, 6.94, 21.95], [5.11, 3.16, 21.89], [0.89, 1.22, 22.2], [4.45, 4.87, 22.36], [3.57, 2.2, 22.87], [1.64, 5.92, 23.33], [0.67, 3.27, 23.76], [3.98, 7.15, 23.81], [0.22, 5.03, 24.29], [4.87, 1.4, 24.35], [2.55, 3.13, 24.28], [2.42, 7.09, 24.76], [3.76, 4.44, 25.13], [1.99, 1.34, 25.18], [0.62, 6.56, 25.45], [3.77, 2.24, 43.39], [2.24, 1.45, 43.63], [1.39, 2.1, 42.11], [4.8, 1.45, 42.07], [3.95, 2.11, 40.5], [2.22, 1.47, 40.52], [1.4, 2.1, 38.97], [4.78, 1.46, 38.96], [3.95, 2.1, 37.42], [2.23, 1.46, 37.42], [1.4, 2.1, 35.86], [4.78, 1.46, 35.86], [3.95, 2.1, 34.31], [2.23, 1.46, 34.31], [1.4, 2.1, 32.76], [4.78, 1.46, 32.76], [3.95, 2.1, 31.2], [2.22, 1.46, 31.21], [1.39, 2.11, 29.66], [4.78, 1.47, 29.64], [3.94, 2.1, 28.05], [2.22, 1.47, 28.11], [1.33, 2.1, 26.62], [4.77, 1.44, 26.54], [0.37, 4.76, 43.39], [3.94, 3.97, 43.63], [3.1, 4.62, 42.11], [1.39, 3.97, 42.07], [0.54, 4.63, 40.5], [3.93, 3.99, 40.52], [3.1, 4.62, 38.97], [1.38, 3.98, 38.96], [0.54, 4.62, 37.42], [3.93, 3.98, 37.42], [3.1, 4.62, 35.86], [1.37, 3.98, 35.86], [0.54, 4.62, 34.31], [3.93, 3.98, 34.31], [3.1, 4.62, 32.76], [1.37, 3.98, 32.76], [0.55, 4.62, 31.2], [3.93, 3.98, 31.2], [3.11, 4.62, 29.65], [1.38, 3.98, 29.63], [0.56, 4.6, 28.05], [3.94, 3.98, 28.08], [3.04, 4.7, 26.63], [1.39, 3.96, 26.44], [2.07, 7.28, 43.39], [0.53, 6.49, 43.63], [4.8, 7.14, 42.11], [3.09, 6.49, 42.07], [2.24, 7.14, 40.5], [0.52, 6.51, 40.52], [4.81, 7.14, 38.97], [3.08, 6.5, 38.96], [2.25, 7.14, 37.42], [0.52, 6.5, 37.42], [4.8, 7.14, 35.86], [3.08, 6.5, 35.86], [2.25, 7.14, 34.31], [0.52, 6.5, 34.31], [4.8, 7.14, 32.76], [3.08, 6.5, 32.76], [2.25, 7.14, 31.21], [0.53, 6.5, 31.22], [4.81, 7.14, 29.69], [3.09, 6.5, 29.67], [2.24, 7.16, 28.14], [0.54, 6.48, 28.17], [4.81, 7.18, 26.7], [3.11, 6.53, 26.62]], "largest_force_eV_per_A": 0.039}, "notes_on_the_results": {"warnings": ["MnTiO₃'s bare levels, and so the dipole, are those of its partly filled plane, and may be far from a real surface's. So may the line-up, where the crystals hardly bond."]}, "run_times": ["structure search with the learned potential PET-MAD and D3 (142 atoms): 375 s on 16 vCPUs (Intel Xeon).", "r²SCAN+rVV10 potentials and edges of a bulk crystal in our DFT code, 2 runs (2 to 10 atoms): 6 to 14 s each on 16 vCPUs (AMD EPYC, Intel Xeon).", "HSE06 band edges of a bulk crystal in our DFT code, 2 runs (2 to 10 atoms): 8 to 20 s each on 16 vCPUs (AMD EPYC, Intel Xeon).", "r²SCAN+rVV10 relaxation of a slab in our DFT code, 3 runs (70 to 142 atoms): 110 to 1,347 s each on 16 vCPUs (Intel Xeon).", "r²SCAN+rVV10 single point of a slab in our DFT code, 3 runs (70 to 142 atoms): 34 to 457 s each on 16 vCPUs (Intel Xeon)."]}